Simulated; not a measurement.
{"property": "how strain changes a point defect's energies", "host": "polar Hf0.5Zr0.5O2 with its cations ordered", "formula": "HfZrO4", "defect": "F on a site of O paired with a vacancy of O", "symbol": "F_O–v_O", "method": "Plane-wave PAW DFT, in a supercell of 144 sites with one k-point away from Γ, Gaussian smearing of 0.01 eV and no symmetry, at 0 K and without vibrations, dispersion or spin–orbit coupling. Each charge starts from its own lowest site, structure and spin, which a search of many sites, rebonded shapes and random moves had found in r²SCAN and HSE06, without strain and with an older build. HSE06 relaxed the atoms to 0.005 eV/Å without strain, and to 0.01 at each strain of the series. DD-r²SCAN and r²SCAN each moved the atoms again, without strain. Each method has its own lattice and elastic constants, and its cutoff's middle is 510 eV in HSE06, 570 eV in DD-r²SCAN and 570 eV in r²SCAN. DD-r²SCAN is a dielectric-dependent global hybrid on r²SCAN, whose 20.5% of exact exchange is the inverse of r²SCAN's optical permittivity. Each relaxed cell was searched for lower electronic states, with an open shell's net spin held. A strained one starts from the unstrained structure and magnetic order, so another form may come lower under strain. Dipoles come from the stress less the perfect supercell's, averaged over the defect's own symmetry. Charged formation energies have Kumagai and Oba's correction, with r²SCAN's static permittivity and its slope in the strain. Their dipoles take the band edge's own slope, in place of the program's estimated offset.", "known_error": "Against measurements, and as a share of their mean size, HSE06 missed the volumes of 12 dopants in Si, Ge, GaAs and diamond by 20% on average, the pressure shifts of 16 levels in Si, Ge, GaAs and InP by 19%, and the traceless dipoles of 6 defects in Si and diamond by 26%, with every clear sign right. Most of those levels' shifts are largely the band's own. No other host was checked, and so no oxide or nitride.", "definitions": "Strain and stress are positive in tension. The conventional cell's a lies along x and its b in the plane of x and y, and tensors are listed as xx, yy, zz, yz, xz and xy. The elastic dipole is minus the formation energy's slope in the strain, with the atoms' chemical potentials fixed. The relaxation volume is that energy's slope in the pressure, where 1 Å³ is 6.24 meV/GPa. It's the crystal's change of volume at a fixed number of sites. An atom's listed neighbours are only its nearest, and may leave out bonds that are over about a tenth longer. So these volumes and the series leave out the new site that a vacancy's atom may take elsewhere, which its formation volume and enthalpy would include. A charged defect's values depend on where its electrons go, and have the Fermi level tied to the valence band's top unless they name the conduction band. Where a strain splits either edge, dipoles and slopes take its mean, while the series takes the highest valence state and the lowest conduction one. Under biaxial strain the crystal is a film on the named plane with a free face, and under uniaxial stress a bar along the named direction with free sides, both by linear elasticity. The values hold only for the printed form and its copies under the host's symmetry. Any form on an unlike site or along an unlike bond wasn't strained, though it can lie close in energy and have slopes of the other sign.", "notes": ["By the search it can also take the charge +2 and +3, at which it wasn't strained.", "All the methods share a supercell and k-point that needn't have the host's symmetry. Where an unpaired electron has nearly equal orbitals to choose from, that can pick one or turn the dipole."], "host_crystal": {"space_group": "Pc", "a_b_c_Å": {"HSE06": [5.256, 5.046, 5.072], "DD-r²SCAN": [5.242, 5.034, 5.059], "r²SCAN": [5.265, 5.051, 5.078]}, "β_in_HSE06_degrees": 90.2, "volume_per_atom_Å3": {"HSE06": 11.21, "DD-r²SCAN": 11.13, "r²SCAN": 11.25}, "bulk_modulus_GPa": {"HSE06": 215, "DD-r²SCAN": 227, "r²SCAN": 214}, "elastic_constants_in_HSE06_GPa": {"C11": 370, "C12": 141, "C13": 105, "C22": 415, "C23": 132, "C25": 3, "C33": 406, "C35": 3, "C44": 95, "C46": -2, "C55": 88, "C66": 130}, "band_gap_eV": {"HSE06": 5.63, "DD-r²SCAN": 6.36, "r²SCAN": 4.47}, "gap_under_pressure_meV_per_GPa": {"HSE06": 10.9, "DD-r²SCAN": 13.5, "r²SCAN": 13.0}, "dipole_to_add_per_unit_charge_for_the_conduction_band_in_HSE06_eV": [-0.3, 3.6, 4.3, 0.0, 0.6, 0.0]}, "states": [{"charge": 1, "net_spin_μB": 0, "structure_in_HSE06": {"point_group_within_0.1_Å": "1", "in_words": "One F has 2 Hf at 2.15 to 2.29 Å, 1 Zr at 2.29 Å and 1 O at 2.49 Å, and lies on a site of O, which in the perfect crystal has 3 neighbours at a mean 2.11 Å. A site of O, which in the perfect crystal has 4 neighbours at a mean 2.19 Å, is empty, with 1 Hf at 2.04 Å, 1 Zr at 2.15 Å, 1 Hf at 2.21 Å and 1 Zr at 2.30 Å from its middle.", "nearest_atoms_Å": ["F 0.27 1.32 -0.97", "Hf 1.15 -0.48 -0.20", "Zr 0.80 -2.71 2.25", "Hf -1.48 -2.69 -0.25", "Zr -1.85 -0.30 2.29", "Hf -1.60 2.42 -0.24", "Zr 0.83 2.42 -2.91", "O -0.47 3.63 -1.55"]}, "Bader_charges_and_volumes_in_HSE06": "F -0.83 e and 11.1 Å³; the perfect host's Hf +2.78 e and 9.7 Å³; the perfect host's O -1.38 e and 11.9 Å³; the perfect host's Zr +2.74 e and 9.8 Å³", "elastic_dipole_eV": {"HSE06": [0.6, -2.1, -3.7, -0.6, -1.3, -3.4], "DD-r²SCAN": [0.3, -2.4, -4.1, -0.6, -1.2, -3.3], "r²SCAN": [0.3, -2.1, -4.1, -0.6, -1.2, -3.2]}, "relaxation_volume_Å3": {"HSE06": -1.2, "DD-r²SCAN": -1.4, "r²SCAN": -1.4}, "relaxation_volume_with_the_Fermi_level_at_the_conduction_band_Å3": {"HSE06": 0.6, "DD-r²SCAN": 0.7, "r²SCAN": 0.6}, "slopes_of_the_formation_energy": {"meV_per_%_of_biaxial_strain": {"(0 0 1)": {"HSE06": -6, "DD-r²SCAN": -4, "r²SCAN": -6}}, "meV_per_%_of_strain_under_uniaxial_stress": {"[1 0 0]": {"HSE06": -18, "DD-r²SCAN": -18, "r²SCAN": -16}}}}, {"charge": 0, "net_spin_μB": 1, "structure_in_HSE06": {"point_group_within_0.04_Å": "1", "in_words": "One F has 2 Hf at 2.18 to 2.28 Å, 1 Zr at 2.31 Å and 1 O at 2.50 Å, and lies on a site of O, which in the perfect crystal has 3 neighbours at a mean 2.11 Å. A site of O, which in the perfect crystal has 4 neighbours at a mean 2.19 Å, is empty, with 1 Hf at 1.96 Å, 1 Zr at 2.08 Å, 1 Hf at 2.14 Å and 1 Zr at 2.27 Å from its middle. The largest moments, in μB, are 0.22 on Zr, 0.19 on Hf, 0.16 on Hf and 0.13 on Zr.", "nearest_atoms_Å": ["F 0.26 1.32 -0.96", "Hf 1.12 -0.53 -0.17", "Zr 0.78 -2.66 2.20", "Hf -1.41 -2.67 -0.22", "Zr -1.84 -0.32 2.25", "Hf -1.60 2.42 -0.24", "Zr 0.82 2.42 -2.91", "O -0.47 3.63 -1.55"]}, "Bader_charges_and_volumes_in_HSE06": "F -0.83 e and 11.2 Å³", "elastic_dipole_eV": {"HSE06": [-0.9, 1.5, 0.0, -0.5, -1.1, -3.6], "DD-r²SCAN": [-1.0, 1.6, -0.3, -0.5, -1.0, -3.8], "r²SCAN": [-0.9, 1.5, -0.2, -0.5, -1.1, -3.5]}, "relaxation_volume_Å3": {"HSE06": 0.1, "DD-r²SCAN": 0.0, "r²SCAN": 0.0}, "slopes_of_the_formation_energy": {"meV_per_%_of_biaxial_strain": {"(0 0 1)": {"HSE06": -6, "DD-r²SCAN": -8, "r²SCAN": -7}}, "meV_per_%_of_strain_under_uniaxial_stress": {"[1 0 0]": {"HSE06": 14, "DD-r²SCAN": 14, "r²SCAN": 14}}}}, {"charge": -3, "net_spin_μB": 0, "structure_in_HSE06": {"point_group_within_0.1_Å": "1", "in_words": "One F has 1 Hf at 2.15 Å, 2 Zr at 2.23 to 2.26 Å and 4 O at 2.50 to 2.56 Å, and lies 0.29 Å from a site of O, which in the perfect crystal has 3 neighbours at a mean 2.10 Å. A site of O, which in the perfect crystal has 3 neighbours at a mean 2.11 Å, is empty, with 1 Zr at 1.65 Å, 1 Hf at 1.89 Å and 1 Hf at 2.08 Å from its middle. The host's other largest moves are Zr by 0.55 Å, O by 0.53 Å, Zr by 0.51 Å and O by 0.34 Å.", "nearest_atoms_Å": ["F 0.78 -0.28 -1.38", "Zr -0.43 1.03 -0.04", "Hf -0.01 -1.32 2.04", "Hf -2.46 1.27 2.11", "Hf 0.03 -1.42 -3.04", "Zr 2.46 -1.44 -0.41", "O 1.41 -2.67 -1.71", "O -1.70 0.07 -1.56", "O 3.27 0.25 -1.19", "O 1.83 -0.41 -3.72", "Zr -2.58 -1.07 -0.11", "O -3.42 -0.47 1.71"]}, "Bader_charges_and_volumes_in_HSE06": "F -0.84 e and 10.5 Å³", "elastic_dipole_eV": {"HSE06": [-2.9, 15.8, 18.1, -2.2, -5.3, 1.8], "DD-r²SCAN": [-2.8, 16.6, 19.3, -2.4, -5.7, 2.0], "r²SCAN": [-2.6, 15.8, 18.9, -1.9, -5.8, 1.8]}, "relaxation_volume_Å3": {"HSE06": 7.2, "DD-r²SCAN": 7.6, "r²SCAN": 7.7}, "relaxation_volume_with_the_Fermi_level_at_the_conduction_band_Å3": {"HSE06": 1.9, "DD-r²SCAN": 1.1, "r²SCAN": 1.4}, "slopes_of_the_formation_energy": {"meV_per_%_of_biaxial_strain": {"(0 0 1)": {"HSE06": -25, "DD-r²SCAN": -22, "r²SCAN": -18}}, "meV_per_%_of_strain_under_uniaxial_stress": {"[1 0 0]": {"HSE06": 105, "DD-r²SCAN": 113, "r²SCAN": 108}}}}], "levels": [{"transition": "(+1/0)", "above_the_valence_band_eV": {"HSE06": 4.95, "DD-r²SCAN": 5.35, "r²SCAN": 4.08}, "growth_of_its_distance_from_the_valence_band_meV_per_GPa": {"HSE06": 8, "DD-r²SCAN": 9, "r²SCAN": 9}, "growth_of_its_distance_from_the_conduction_band_meV_per_GPa": {"HSE06": 3, "DD-r²SCAN": 5, "r²SCAN": 4}}, {"transition": "(0/-3)", "notes": ["These charges' lowest forms are different centres, on unlike sites, along unlike axes or with their parts exchanged. So this level and its shifts hold only if the defect can move from one to the other."], "above_the_valence_band_eV": {"HSE06": 5.11, "DD-r²SCAN": 5.55, "r²SCAN": 4.29}, "growth_of_its_distance_from_the_valence_band_meV_per_GPa": {"HSE06": 15, "DD-r²SCAN": 16, "r²SCAN": 16}, "growth_of_its_distance_from_the_conduction_band_meV_per_GPa": {"HSE06": -4, "DD-r²SCAN": -2, "r²SCAN": -3}}], "agreement_of_the_methods": "Each of the defect's volumes and slopes has 3 methods. Of the 11 that aren't close to zero, they agree on every sign, and their range is a median 15% of the largest size. They agree on the order of the charges' volumes.", "series_in_HSE06": {"hydrostatic_pressure": {"volume_change_%": [-1.5, 0.0, 1.5], "pressure_GPa": [3.38, 0.0, -3.06], "band_gap_eV": [5.668, 5.627, 5.598], "charge_+1": {"change_in_formation_energy_meV": [-30, 0, 17], "the_same_at_the_conduction_band_meV": [11, 0, -11], "mean_distance_from_F_to_its_2_nearest_Hf_Å": [2.206, 2.221, 2.237], "mean_distance_from_an_empty_site_of_O_to_its_neighbours_Å": [2.159, 2.174, 2.188]}, "charge_0": {"change_in_formation_energy_meV": [-2, 0, -4], "mean_distance_from_F_to_its_2_nearest_Hf_Å": [2.215, 2.23, 2.245], "mean_distance_from_an_empty_site_of_O_to_its_neighbours_Å": [2.1, 2.113, 2.125]}, "charge_-3": {"change_in_formation_energy_meV": [143, 0, -129], "mean_distance_from_F_to_its_1_nearest_Hf_Å": [2.146, 2.153, 2.158], "mean_distance_from_an_empty_site_of_O_to_its_neighbours_Å": [1.866, 1.873, 1.879]}, "(+1/0)_above_the_valence_band_eV": [4.98, 4.952, 4.931], "(0/-3)_between_different_centres_above_the_valence_band_eV": [5.158, 5.11, 5.068]}, "biaxial_strain_on_(0 0 1)": {"strain_%": [-2.0, -1.0, 0.0, 1.0, 2.0], "stress_GPa": [-10.21, -4.89, 0.0, 4.36, 8.01], "volume_change_per_unit_strain": 1.42, "band_gap_eV": [5.648, 5.638, 5.627, 5.625, 5.643], "rise_of_the_valence_top_beyond_its_mean_slope_meV": [0, -1, 0, -4, -19], "charge_+1": {"change_in_formation_energy_meV": [-16, -1, 0, -17, -52], "the_same_at_the_conduction_band_meV": [5, 10, 0, -18, -36], "mean_distance_from_F_to_its_2_nearest_Hf_Å": [2.177, 2.199, 2.221, 2.245, 2.27], "mean_distance_from_an_empty_site_of_O_to_its_neighbours_Å": [2.144, 2.159, 2.174, 2.188, 2.201]}, "charge_0": {"change_in_formation_energy_meV": [-22, -2, 0, -13, -36], "mean_distance_from_F_to_its_2_nearest_Hf_Å": [2.185, 2.207, 2.23, 2.254, 2.28], "mean_distance_from_an_empty_site_of_O_to_its_neighbours_Å": [2.087, 2.1, 2.113, 2.125, 2.135]}, "charge_-3": {"change_in_formation_energy_meV": [-39, 4, 0, -26, -42], "mean_distance_from_F_to_its_1_nearest_Hf_Å": [2.144, 2.15, 2.153, 2.153, 2.15], "mean_distance_from_an_empty_site_of_O_to_its_neighbours_Å": [1.859, 1.865, 1.873, 1.882, 1.892]}, "(+1/0)_above_the_valence_band_eV": [4.946, 4.951, 4.952, 4.956, 4.969], "(0/-3)_between_different_centres_above_the_valence_band_eV": [5.104, 5.112, 5.11, 5.105, 5.107]}, "uniaxial_stress_along_[1 0 0]": {"strain_%": [-1.0, 0.0, 1.0], "stress_GPa": [-3.24, 0.0, 2.98], "volume_change_per_unit_strain": 0.55, "band_gap_eV": [5.607, 5.627, 5.648], "charge_+1": {"change_in_formation_energy_meV": [16, 0, -20], "the_same_at_the_conduction_band_meV": [-4, 0, 2], "mean_distance_from_F_to_its_2_nearest_Hf_Å": [2.214, 2.221, 2.229], "mean_distance_from_an_empty_site_of_O_to_its_neighbours_Å": [2.167, 2.174, 2.18]}, "charge_0": {"change_in_formation_energy_meV": [-17, 0, 11], "mean_distance_from_F_to_its_2_nearest_Hf_Å": [2.224, 2.23, 2.237], "mean_distance_from_an_empty_site_of_O_to_its_neighbours_Å": [2.108, 2.113, 2.118]}, "charge_-3": {"change_in_formation_energy_meV": [-115, 0, 102], "mean_distance_from_F_to_its_1_nearest_Hf_Å": [2.151, 2.153, 2.155], "mean_distance_from_an_empty_site_of_O_to_its_neighbours_Å": [1.868, 1.873, 1.877]}, "(+1/0)_above_the_valence_band_eV": [4.919, 4.952, 4.983], "(0/-3)_between_different_centres_above_the_valence_band_eV": [5.077, 5.11, 5.14]}}, "run_times": ["HSE06 relaxation and search for lower states of the perfect supercell, in the DFT code (144 atoms): 38 s on one H100.", "HSE06 relaxation and search for lower states, in the DFT code, 3 runs (143 atoms): 44 to 58 s each on one H200.", "HSE06 relaxations and searches for lower states under strain of the perfect supercell, in the DFT code, 2 runs (144 atoms): 71 to 140 s each on one H200.", "HSE06 relaxations and searches for lower states under strain of the perfect supercell, in the DFT code (144 atoms): 72 s on one H100.", "HSE06 relaxations and searches for lower states under strain, in the DFT code, 2 runs (143 atoms): 274 to 337 s each on one H200.", "HSE06 relaxations and searches for lower states under strain, in the DFT code (143 atoms): 257 s on one H100.", "DD-r²SCAN relaxation and search for lower states of the perfect supercell, in the DFT code (144 atoms): 51 s on one H100.", "DD-r²SCAN relaxation and search for lower states, in the DFT code, 3 runs (143 atoms): 63 to 80 s each on one H200.", "r²SCAN relaxation and search for lower states of the perfect supercell, in the DFT code (144 atoms): 185 s on 8 vCPUs (AMD EPYC).", "r²SCAN relaxation and search for lower states, in the DFT code, 3 runs (143 atoms): 422 to 962 s each on 8 vCPUs (AMD EPYC)."]}